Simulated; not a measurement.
{"series": "Wet etching by water, helped by NH₃, with 3 further water molecules: SiH₂(OH) bound to a dopant", "what_changes": "the group that leaves", "about": "These values are gathered from the members' own records, and the series may have further members that aren't given here. A pair of members is compared in the methods that have both. The methods disagree on it if two put it in opposite orders, each by more than any stated margin, and it's otherwise too close to tell if one is within that margin. Signs are counted likewise. A percentage is null where the mean size is within the margin. Agreement between methods doesn't show that they're right.", "quantities": [{"quantity": "the free-energy barrier at 25 °C, in kJ/mol, as the largest rise from the separate reactants, their complex or an intermediate", "methods_and_checks": ["Each cluster is a free molecule, whose name gives the bond that breaks after a dash, or as atoms 1 and 2 of its SMILES, and one step's rate isn't a film's etch rate. The functionals' values are def2-TZVPD single points by PySCF 2.15.1, in SMD water unless another continuum is named, on B3LYP-D4's structures, which a learned potential proposed, and with B3LYP-D4's vibrations. Any CCSD(T) is Psi4 1.11's DLPNO, with MP2's correction to the basis limit and ωB97M-V's solvation. The separate reactants are the cluster alone, and the etchant with its waters, each at 1 mol/L but for water, which is pure. Every method's barrier is along the path whose top is the lowest found by ωB97M-V, though it may start from a minimum beside that path, and every method's highest free energy is on that same path, which needn't be the lowest by the other methods. These calculations missed their check against measurements. ωB97M-V's barriers are 13 kJ/mol (17%) off on average for molecules in water, and order 49 of 53 clearly different pairs rightly, but its differences are about as far off as the measured ones are large. Against films' etch rates it's 27 kJ/mol (30%) off for Si, Ge and their compounds, and 44 (54%) too low for metals' oxides. It orders only 24 of 35 clear pairs of films rightly, and wrongly makes nitride faster than silica in dilute HF, and Ge slower than Si in H₂O₂.", "Water's own path also runs in such a bath, so a barrier above water's doesn't mean that this etchant slows the step."], "members": [{"member": "SiH₂(OH)–SiH₃", "note": "Associative.", "ωB97M-V": 53.4, "PBE0-D3(BJ)": 52.7, "r²SCAN-D4": 51.0, "LC-ωPBE-D3(BJ)": 67.9, "CCSD(T)": 63.8, "ωB97M-V in C-PCM": 52.6}, {"member": "SiH₂(OH)–BH₃⁻", "note": "Direct.", "ωB97M-V": 148.9, "PBE0-D3(BJ)": 131.2, "r²SCAN-D4": 120.3, "LC-ωPBE-D3(BJ)": 141.8, "CCSD(T)": 152.3, "ωB97M-V in C-PCM": 146.9}, {"member": "SiH₂(OH)–PH₂", "note": "Associative.", "ωB97M-V": 52.0, "PBE0-D3(BJ)": 44.0, "r²SCAN-D4": 43.3, "LC-ωPBE-D3(BJ)": 49.6, "CCSD(T)": 59.9, "ωB97M-V in C-PCM": 51.5}, {"member": "SiH₂(OH)–AsH₂", "note": "Associative.", "ωB97M-V": 52.9, "PBE0-D3(BJ)": 48.4, "r²SCAN-D4": 43.8, "LC-ωPBE-D3(BJ)": 46.6, "ωB97M-V in C-PCM": 54.1}, {"member": "SiH₂(OH)–SbH₂", "note": "Associative.", "ωB97M-V": 54.7, "PBE0-D3(BJ)": 50.9, "r²SCAN-D4": 45.5, "LC-ωPBE-D3(BJ)": 56.4, "ωB97M-V in C-PCM": 49.6}], "agreement": {"margin": 4.0, "all methods": {"on_each_member's_sign": {"agree": 5, "disagree": 0}, "on_each_pair's_order": {"agree": 4, "disagree": 1, "too_close_to_tell": 5}}, "PBE0-D3(BJ) against ωB97M-V": {"on_each_member's_sign": {"agree": 5, "disagree": 0}, "on_each_pair's_order": {"agree": 4, "disagree": 0, "too_close_to_tell": 6}, "mean_difference": -6.94, "mean_absolute_difference_as_percent_of_the_mean_size": 9.6, "mean_absolute_difference_in_changes_between_members_as_percent_of_their_mean_size": 19.5}, "r²SCAN-D4 against ωB97M-V": {"on_each_member's_sign": {"agree": 5, "disagree": 0}, "on_each_pair's_order": {"agree": 4, "disagree": 0, "too_close_to_tell": 6}, "mean_difference": -11.6, "mean_absolute_difference_as_percent_of_the_mean_size": 16.0, "mean_absolute_difference_in_changes_between_members_as_percent_of_their_mean_size": 27.0}, "LC-ωPBE-D3(BJ) against ωB97M-V": {"on_each_member's_sign": {"agree": 5, "disagree": 0}, "on_each_pair's_order": {"agree": 4, "disagree": 0, "too_close_to_tell": 6}, "mean_difference": 0.08, "mean_absolute_difference_as_percent_of_the_mean_size": 8.8, "mean_absolute_difference_in_changes_between_members_as_percent_of_their_mean_size": 26.2}, "ωB97M-V in C-PCM against ωB97M-V": {"on_each_member's_sign": {"agree": 5, "disagree": 0}, "on_each_pair's_order": {"agree": 4, "disagree": 0, "too_close_to_tell": 6}, "mean_difference": -1.44, "mean_absolute_difference_as_percent_of_the_mean_size": 2.7, "mean_absolute_difference_in_changes_between_members_as_percent_of_their_mean_size": 7.2}, "CCSD(T) against ωB97M-V": {"on_each_member's_sign": {"agree": 3, "disagree": 0}, "on_each_pair's_order": {"agree": 2, "disagree": 0, "too_close_to_tell": 1}, "mean_difference": 7.23, "mean_absolute_difference_as_percent_of_the_mean_size": 8.5, "mean_absolute_difference_in_changes_between_members_as_percent_of_their_mean_size": 7.2}}}, {"quantity": "the path's highest free energy above the separate reactants at 25 °C, in kJ/mol", "methods_and_checks": ["Each cluster is a free molecule, whose name gives the bond that breaks after a dash, or as atoms 1 and 2 of its SMILES, and one step's rate isn't a film's etch rate. The functionals' values are def2-TZVPD single points by PySCF 2.15.1, in SMD water unless another continuum is named, on B3LYP-D4's structures, which a learned potential proposed, and with B3LYP-D4's vibrations. Any CCSD(T) is Psi4 1.11's DLPNO, with MP2's correction to the basis limit and ωB97M-V's solvation. The separate reactants are the cluster alone, and the etchant with its waters, each at 1 mol/L but for water, which is pure. Every method's barrier is along the path whose top is the lowest found by ωB97M-V, though it may start from a minimum beside that path, and every method's highest free energy is on that same path, which needn't be the lowest by the other methods. These calculations missed their check against measurements. ωB97M-V's barriers are 13 kJ/mol (17%) off on average for molecules in water, and order 49 of 53 clearly different pairs rightly, but its differences are about as far off as the measured ones are large. Against films' etch rates it's 27 kJ/mol (30%) off for Si, Ge and their compounds, and 44 (54%) too low for metals' oxides. It orders only 24 of 35 clear pairs of films rightly, and wrongly makes nitride faster than silica in dilute HF, and Ge slower than Si in H₂O₂.", "Water's own path also runs in such a bath, so a barrier above water's doesn't mean that this etchant slows the step."], "members": [{"member": "SiH₂(OH)–SiH₃", "ωB97M-V": 53.4, "PBE0-D3(BJ)": 52.7, "r²SCAN-D4": 51.0, "LC-ωPBE-D3(BJ)": 67.9, "CCSD(T)": 63.8, "ωB97M-V in C-PCM": 52.6}, {"member": "SiH₂(OH)–BH₃⁻", "ωB97M-V": 148.9, "PBE0-D3(BJ)": 131.2, "r²SCAN-D4": 120.3, "LC-ωPBE-D3(BJ)": 141.8, "CCSD(T)": 152.3, "ωB97M-V in C-PCM": 146.9}, {"member": "SiH₂(OH)–PH₂", "ωB97M-V": 52.0, "PBE0-D3(BJ)": 44.0, "r²SCAN-D4": 43.3, "LC-ωPBE-D3(BJ)": 49.6, "CCSD(T)": 59.9, "ωB97M-V in C-PCM": 51.5}, {"member": "SiH₂(OH)–AsH₂", "ωB97M-V": 52.9, "PBE0-D3(BJ)": 48.4, "r²SCAN-D4": 43.8, "LC-ωPBE-D3(BJ)": 46.6, "ωB97M-V in C-PCM": 54.1}, {"member": "SiH₂(OH)–SbH₂", "ωB97M-V": 54.7, "PBE0-D3(BJ)": 50.9, "r²SCAN-D4": 45.5, "LC-ωPBE-D3(BJ)": 56.4, "ωB97M-V in C-PCM": 49.6}], "agreement": {"margin": 4.0, "all methods": {"on_each_member's_sign": {"agree": 5, "disagree": 0}, "on_each_pair's_order": {"agree": 4, "disagree": 1, "too_close_to_tell": 5}}, "PBE0-D3(BJ) against ωB97M-V": {"on_each_member's_sign": {"agree": 5, "disagree": 0}, "on_each_pair's_order": {"agree": 4, "disagree": 0, "too_close_to_tell": 6}, "mean_difference": -6.94, "mean_absolute_difference_as_percent_of_the_mean_size": 9.6, "mean_absolute_difference_in_changes_between_members_as_percent_of_their_mean_size": 19.5}, "r²SCAN-D4 against ωB97M-V": {"on_each_member's_sign": {"agree": 5, "disagree": 0}, "on_each_pair's_order": {"agree": 4, "disagree": 0, "too_close_to_tell": 6}, "mean_difference": -11.6, "mean_absolute_difference_as_percent_of_the_mean_size": 16.0, "mean_absolute_difference_in_changes_between_members_as_percent_of_their_mean_size": 27.0}, "LC-ωPBE-D3(BJ) against ωB97M-V": {"on_each_member's_sign": {"agree": 5, "disagree": 0}, "on_each_pair's_order": {"agree": 4, "disagree": 0, "too_close_to_tell": 6}, "mean_difference": 0.08, "mean_absolute_difference_as_percent_of_the_mean_size": 8.8, "mean_absolute_difference_in_changes_between_members_as_percent_of_their_mean_size": 26.2}, "ωB97M-V in C-PCM against ωB97M-V": {"on_each_member's_sign": {"agree": 5, "disagree": 0}, "on_each_pair's_order": {"agree": 4, "disagree": 0, "too_close_to_tell": 6}, "mean_difference": -1.44, "mean_absolute_difference_as_percent_of_the_mean_size": 2.7, "mean_absolute_difference_in_changes_between_members_as_percent_of_their_mean_size": 7.2}, "CCSD(T) against ωB97M-V": {"on_each_member's_sign": {"agree": 3, "disagree": 0}, "on_each_pair's_order": {"agree": 2, "disagree": 0, "too_close_to_tell": 1}, "mean_difference": 7.23, "mean_absolute_difference_as_percent_of_the_mean_size": 8.5, "mean_absolute_difference_in_changes_between_members_as_percent_of_their_mean_size": 7.2}}}]}